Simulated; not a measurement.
{"property": "wetting of a surface by a metal: the energies of its first pseudomorphic layers", "metal": "Mg", "substrate": "bare TiN(111), ending in Ti", "series": ["Whole layers on bare TiN(111), ending in Ti, by the metal", "Whole layers of Mg, by the substrate"], "slab": "The slab was cut from the bulk crystal, with 7 atomic layers, of which 4 are Ti. The lowest 3 are held at the bulk's places. A held layer of O covers its back. Its cell has 8 atoms. This slab's lowest state is magnetic in r²SCAN+rVV10, and more weakly so in RPBE, which wasn't checked against a measurement.", "method": "Plane-wave PAW DFT, with a dipole correction, a 16×16 k-mesh and 0.15 eV of Gaussian smearing, from which the energies are extrapolated to none. r²SCAN+rVV10 (cutoff 570 eV) chose the structures. PBEsol (510 eV), rev-vdW-DF2 (510 eV) and RPBE (510 eV) relaxed those again wherever they give a value, with no wider search. All are on r²SCAN+rVV10's lattice. In the DFT code each final energy had a search for lower electronic states with collinear spins, which doesn't try every magnetic order. There is no spin–orbit, zero-point or thermal term, and no vibrations were calculated. The free atom is in each method's lowest state, which needn't be the real atom's.", "search": "Each layer has one atom in the face's smallest cell. It was relaxed from several symmetric places on each of the lowest stacks so far. Each method then relaxed the best again from a shifted start with no symmetry, while the other places may be saddles. The face's smallest cell allows nothing with a longer period, such as a slightly denser or looser layer, a dislocation, a ripple, or an alloy or antiferromagnetic order within a layer, any of which could lie lower. The clean face is unreconstructed too, which favours wetting where the real one reconstructs.", "definitions": "A layer's energy is the best stack's with it less the best without it, for each atom, over the unstrained bulk metal. If the first is negative, a whole layer is lower than large islands on this bare surface, so the metal wets it in equilibrium. If it's positive, this pseudomorphic layer alone doesn't wet.", "known_errors": "This method missed our own mark against measurements. In r²SCAN+rVV10 the first layer's sign gave the observed growth in 29 of 35 pairs, and wrongly said 'wets' in 1 and 'does not wet' in 5, while guessing that metals alone are wetted gets 29. Most of the latter misses are cobalt's. Real growth needn't be in equilibrium, and no nitride or carbide was among those pairs. On twelve of their own faces, metals' layers, which should be zero, were within 0.04 eV of it (about 1% of their cohesive energies). The smallest cell can hold a layer that isn't stable. ", "doubts": ["Some of these results are doubtful; see the notes after them."], "layers'_energies_over_the_bulk_metal_eV": {"layer 1": {"r²SCAN+rVV10": -0.62, "PBEsol": -0.63, "rev-vdW-DF2": -0.63, "RPBE": -0.51}, "layer 2": {"r²SCAN+rVV10": -0.05, "PBEsol": -0.05, "rev-vdW-DF2": -0.05, "RPBE": -0.02}, "layer 3": {"r²SCAN+rVV10": 0.01, "PBEsol": 0.01, "rev-vdW-DF2": 0.01, "RPBE": 0.04}}, "agreement_on_the_sign": {"layer 1": "all 4 methods agree", "layer 2": "too close to tell, as a value is within 0.04 eV of zero", "layer 3": "too close to tell, as a value is within 0.04 eV of zero"}, "first_layer's_change_of_the_surface_energy_J_per_m2": {"r²SCAN+rVV10": -1.3, "PBEsol": -1.31, "rev-vdW-DF2": -1.3, "RPBE": -1.05}, "first_layer's_binding_against_free_atoms_eV": {"r²SCAN+rVV10": 2.44, "PBEsol": 2.35, "rev-vdW-DF2": 2.0, "RPBE": 1.84}, "free_atom's_unpaired_electrons": {"r²SCAN+rVV10": 0.0, "PBEsol": 0.0, "rev-vdW-DF2": 0.0, "RPBE": 0.0}, "bulk_metal_cohesive_energy_eV": {"r²SCAN+rVV10": 1.82, "PBEsol": 1.72, "rev-vdW-DF2": 1.37, "RPBE": 1.33}, "in_r²SCAN+rVV10": {"surface_cell_ang": [[2.587, -1.494], [0.0, 2.987]], "bulk_metal": "hcp, with a = 3.177 Å and c = 5.141 Å", "principal_strains_of_the_layers_percent": {"against its own hcp (0001)": [-6.0, -6.0]}, "clean_slab": {"work_function_eV": 4.57}, "with 1 layer": {"neighbours_beneath_from_the_first_layer_up": ["3 Ti at 3.03 Å, and straight above Ti at a depth of 4.83 Å"], "top_layer's_other_places_over_this_one_eV": {"1 Ti at 3.05 Å and 2 Ti at 3.06 Å, and straight above N at a depth of 3.65 Å": 0.07, "1 Ti at 2.97 Å, and straight above Ti at a depth of 2.97 Å": 0.49}, "Hirshfeld_moments_from_the_first_layer_up_muB": [0.0], "work_function_eV": 4.27, "atoms_ang": ["O 0.000 0.000 2.000", "Ti 1.725 0.000 2.950", "N 0.862 1.494 4.170", "Ti 0.000 0.000 5.389", "N 1.725 0.000 6.619", "Ti 0.862 1.494 7.857", "N 0.000 0.000 9.083", "Ti 1.725 0.000 10.198", "Mg 3.449 -2.987 12.686"]}, "with 2 layers": {"neighbours_beneath_from_the_first_layer_up": ["3 Ti at 3.03 Å, and straight above Ti at a depth of 4.83 Å", "3 Mg at 3.20 Å, and straight above Ti at a depth of 5.18 Å"], "Hirshfeld_moments_from_the_first_layer_up_muB": [0.0, 0.0], "work_function_eV": 4.09, "atoms_ang": ["O 0.000 0.000 2.000", "Ti 1.725 0.000 2.950", "N 0.862 1.494 4.170", "Ti 0.000 0.000 5.389", "N 1.725 0.000 6.621", "Ti 0.862 1.494 7.858", "N 0.000 0.000 9.084", "Ti 1.725 0.000 10.198", "Mg 3.449 -2.986 12.684", "Mg 4.310 -4.479 15.378"]}, "with 3 layers": {"neighbours_beneath_from_the_first_layer_up": ["3 Ti at 3.02 Å, and straight above Ti at a depth of 4.82 Å", "3 Mg at 3.15 Å, and straight above Ti at a depth of 5.12 Å", "3 Mg at 3.17 Å, and straight above Mg at a depth of 5.30 Å"], "Hirshfeld_moments_from_the_first_layer_up_muB": [0.0, 0.0, 0.0], "work_function_eV": 3.95, "atoms_ang": ["O 0.000 0.000 2.000", "Ti 1.725 0.000 2.950", "N 0.862 1.494 4.170", "Ti 0.000 0.000 5.389", "N 1.724 0.000 6.622", "Ti 0.862 1.493 7.858", "N 0.000 0.000 9.084", "Ti 1.724 0.000 10.199", "Mg 3.448 -2.986 12.680", "Mg 4.308 -4.479 15.318", "Mg 6.032 -7.465 17.982"]}}, "notes_on_the_results": {"doubts": ["The clean slab is magnetic in r²SCAN+rVV10, PBEsol, rev-vdW-DF2 and RPBE, which may be an artefact, and the energies there include whatever of that magnetism the metal quenches."]}, "run_times": ["r²SCAN+rVV10 relaxation of a clean slab (8 atoms): 151 s on 16 vCPUs (AMD EPYC).", "r²SCAN+rVV10 relaxation of whole layers, with the search for lower states, in the DFT code, 25 runs (9 to 11 atoms): 103 to 586 s each on 8 vCPUs (AMD EPYC, Intel Xeon).", "r²SCAN+rVV10 relaxation of whole layers from a shifted start, with no symmetry, in the DFT code, 3 runs (9 to 11 atoms): 91 to 114 s each on 8 vCPUs (AMD EPYC).", "PBEsol relaxation of a clean slab (8 atoms): 11 s on 16 vCPUs (AMD EPYC).", "PBEsol relaxation of whole layers, with the search for lower states, in the DFT code, 3 runs (9 to 11 atoms): 92 to 142 s each on 8 vCPUs (AMD EPYC).", "PBEsol relaxation of whole layers from a shifted start, with no symmetry, in the DFT code, 3 runs (9 to 11 atoms): 57 to 73 s each on 8 vCPUs (AMD EPYC).", "rev-vdW-DF2 relaxation of a clean slab (8 atoms): 10 s on 16 vCPUs (AMD EPYC).", "rev-vdW-DF2 relaxation of whole layers, with the search for lower states, in the DFT code, 3 runs (9 to 11 atoms): 122 to 135 s each on 8 vCPUs (AMD EPYC).", "rev-vdW-DF2 relaxation of whole layers from a shifted start, with no symmetry, in the DFT code, 3 runs (9 to 11 atoms): 65 to 76 s each on 8 vCPUs (AMD EPYC).", "RPBE relaxation of a clean slab (8 atoms): 12 s on 16 vCPUs (AMD EPYC).", "RPBE relaxation of whole layers, with the search for lower states, in the DFT code, 3 runs (9 to 11 atoms): 118 to 137 s each on 8 vCPUs (AMD EPYC).", "RPBE relaxation of whole layers from a shifted start, with no symmetry, in the DFT code, 3 runs (9 to 11 atoms): 53 to 84 s each on 8 vCPUs (AMD EPYC).", "r²SCAN+rVV10 single point of a clean slab, with the search for lower states, in the DFT code (8 atoms): 94 s on 16 vCPUs (AMD EPYC).", "r²SCAN+rVV10 states of a free atom in the DFT code (1 atoms): 65 s on 8 vCPUs (AMD EPYC).", "r²SCAN+rVV10 relaxation of a bulk metal in the DFT code (2 atoms): 13 s on 8 vCPUs (AMD EPYC).", "PBEsol single point of a clean slab, with the search for lower states, in the DFT code (8 atoms): 49 s on 16 vCPUs (AMD EPYC).", "PBEsol states of a free atom in the DFT code (1 atoms): 8 s on 8 vCPUs (AMD EPYC).", "PBEsol relaxation of a bulk metal in the DFT code (2 atoms): 9 s on 8 vCPUs (AMD EPYC).", "rev-vdW-DF2 single point of a clean slab, with the search for lower states, in the DFT code (8 atoms): 74 s on 16 vCPUs (AMD EPYC).", "rev-vdW-DF2 states of a free atom in the DFT code (1 atoms): 17 s on 8 vCPUs (AMD EPYC).", "rev-vdW-DF2 relaxation of a bulk metal in the DFT code (2 atoms): 11 s on 8 vCPUs (AMD EPYC).", "RPBE single point of a clean slab, with the search for lower states, in the DFT code (8 atoms): 52 s on 16 vCPUs (AMD EPYC).", "RPBE states of a free atom in the DFT code (1 atoms): 10 s on 8 vCPUs (AMD EPYC).", "RPBE relaxation of a bulk metal in the DFT code (2 atoms): 11 s on 8 vCPUs (AMD EPYC)."]}